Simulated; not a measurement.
{"formula": "CoVSe4", "space_group": "Pmn2_1", "property": "orbital make-up of the electronic states", "method": {"name": "r²SCAN+rVV10, with Löwdin's projections of the states", "program": "our DFT code", "known_error": "In our tests on 61 crystals, our DFT code and VASP agreed within 0.05 eV on a centre and 1 point on a share nine times in ten, but another choice of orbitals often changes a share by 10 to 60% of itself, and typically moves a centre by 0.1 eV, or by 0.3 for an early metal's d and 0.7 for a metal's p."}, "notes": ["Our DFT code projects the states on free atoms' orbitals, made orthogonal by Löwdin's method, and our own script averages over energy, so counts and shares are approximate.", "A shell's centre is the mean energy of the middle 80% of its filled states, over all its element's atoms, and its marks are the means around their 10% and 90% points. Its count includes its share of the bonds, so a formally empty shell has one too.", "Energies are from the Fermi level, and states are counted down to −12 eV, or −17 for V 3d and Se 4p. A shell may have gaps between its marks, so its centre is a mean and needn't be a level. Weight in a distant band can pull a mark far out, and the centre too.", "Densities of states are of both spins, and are converged to about 5%, except beside narrow peaks and in dips. Those at the Fermi level are averaged over about 0.1 eV, so beside a steep edge they take in its tail.", "The rest of the states lies in shells that aren't named, such as most elements' outer s, or in no orbital, as between the atoms. Most metals' empty p shells aren't projected on, so their neighbours' counts and shares take in part of that weight.", "These states are calculated without spin–orbit coupling, which would split Se 4p.", "The remaining notes are on the crystal's structure and ground state.", "Without a U, r²SCAN+rVV10 can turn an insulating sulfide or selenide with moments into a metal, as r²SCAN did GaV₄S₈ in our tests, though most such metals had no gap in HSE06 either.", "r²SCAN+rVV10 can give a metal moments that are too large, or that the real one lacks, and can choose the wrong order."], "caution": "The crystal's structure or ground state is in some doubt; see the notes after the results.", "values": {"filled_shells": {"Co 3d": {"electrons_per_atom": 7.7, "centre_eV": -2.2, "lower_mark_eV": -4.3, "upper_mark_eV": -1.0}, "V 3d": {"electrons_per_atom": 3.8, "centre_eV": -2.53, "lower_mark_eV": -6.1, "upper_mark_eV": -0.6}, "Se 4p": {"electrons_per_atom": 4.3, "centre_eV": -3.46, "lower_mark_eV": -5.7, "upper_mark_eV": -1.1}}, "states_at_the_fermi_level_per_eV_per_atom": 0.28, "mean_states_per_eV_per_atom_in_ranges_from_the_fermi_level": {"−1.5 to 0 eV": 0.76, "−0.3 to 0 eV": 0.23, "0 to 0.3 eV": 0.33, "0 to 1.5 eV": 0.73}, "shares_at_the_fermi_level_percent": {"Se 4p": 48, "V 3d": 42, "Co 3d": 8, "the rest": 2}, "states_at_the_fermi_level_per_eV_per_atom_of_its_element": {"Co 3d": 0.13, "V 3d": 0.71, "Se 4p": 0.2}}, "structure": {"cell": {"a": 3.372, "b": 11.495, "c": 12.006}, "sites": [["Co", "2a", 0, 0.0356, 0], ["Co", "2a", 0, 0.2393, 0.4964], ["V", "2a", 0, 0.5536, 0.0024], ["V", "2a", 0, 0.7564, 0.4962], ["Se", "2a", 0, 0.0599, 0.3982], ["Se", "2a", 0, 0.1818, 0.8616], ["Se", "2a", 0, 0.357, 0.1092], ["Se", "2a", 0, 0.3847, 0.6368], ["Se", "2a", 0, 0.5596, 0.3914], ["Se", "2a", 0, 0.6978, 0.8669], ["Se", "2a", 0, 0.8563, 0.0977], ["Se", "2a", 0, 0.9029, 0.6299]], "relaxed_in": "r²SCAN+rVV10", "starting_structure": "a guess, made by putting other elements into a known structure and scaling its cell"}, "ground_state": {"method": "r²SCAN+rVV10", "program": "our DFT code", "energy_above_hull_meV_per_atom": 21, "magnetic_order": "ferromagnetic", "kind_of_order_is_decided_in_this_method": false}, "notes_on_the_results": {"notes": ["Within 1.5 eV of the Fermi level the density of states, per eV and atom and averaged over about 0.1 eV, is highest (1.70) at −1.35 eV. It stays above half of that from −1.68 to −1.02 eV, which reaches beyond those 1.5 eV. Within 1.5 eV of the Fermi level it is lowest (0.18) at +0.50 eV.", "The remaining notes are on the crystal's structure and ground state.", "The magnetic order is undecided, since the lowest states are too close to rank with confidence."]}, "run_times": {"this_property": ["Our DFT code, r²SCAN+rVV10 single point with density of states (24 atoms, 99 k-points, 684-point k-mesh for the density of states, spin-polarised): 9.1 min on 16 vCPUs (AMD EPYC)."]}}